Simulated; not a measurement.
{"reaction": "TaF5 + HBr → TaBrF4 + HF", "what": "Protolysis in the gas: the Br of HBr takes the place of F on Ta, and that leaves with its H.", "about": "One reaction of two uncharged molecules in the gas. The first is a precursor for atomic layer or chemical vapour deposition, a fragment of one or the product of its earlier exchanges, and the other a co-reactant, etchant, by-product or radical that it may meet. Such reactions run where doses overlap, and are only analogues of those on a surface. The reaction was listed by rule, so the same pair may react faster in another way, and its molecules may never have been made. Each is taken as a monomer, though some, such as BH3 and many of Al's, dimerise. Formulas show which atoms are joined, and no multiple bonds.", "method": {"program": "PySCF 2.15.1, in Gaussian basis sets with density fitting. Elements beyond Kr have scalar-relativistic core potentials, and lighter ones no relativity.", "search": "The learned potential OrbMol-v2 searched each molecule's shapes, conformers and spins. It sought the path from random guesses with the bonds half made, and by drawing the free molecules together, and followed each saddle down on both sides. Isomers of one complex are taken to interconvert freely.", "structures": "The lowest few forms of each molecule and the lowest path's saddles were relaxed in ωB97X-D3(BJ), in def2-TZVP with def2-SVP on C and H. So were that path's intermediates, and the reactants' complex and the deepest one where the potential binds them by over 34 kJ/mol, in one whole spin. That functional also gave the harmonic vibrations (by finite differences), the dipoles, the Mayer bond orders and the Hirshfeld charges, whose free atoms are spherical, spin-restricted Hartree–Fock ones.", "energies": "Single points on those structures in def2-TZVPD, with no counterpoise correction. ωB97M-V is the main method, and each molecule has the spin that is lowest in it. Open shells are unrestricted, and so is a singlet saddle, pair's complex or molecule with a partly filled d shell, where ωB97X-D3(BJ) finds that lower. Those states were tested for stability only in that functional, from which the others start. The d⁰ molecules of Cr, Ru and Os were tested too, unless a doubt says otherwise, but are taken as open shells only where all four functionals prefer that by 8 kJ/mol or more, since exact exchange favours it. Other singlet molecules are restricted and untested. r²SCAN has no exact exchange, and usually puts barriers too low. Spin–orbit coupling is left out, but for the levels of free O, OH and halogen atoms, which are from separate first-order PBE0 runs in our DFT code.", "CCSD(T)": "On restricted Hartree–Fock orbitals with a frozen core, in def2-TZVPP, plus MP2's change on going to def2-QZVPP. It isn't extrapolated to a complete basis. Transition metals' outer s and p shells, and the d shells of Ga to Br and In to I, are correlated in these valence bases with no counterpoise correction, which overbinds their saddles and complexes (by up to 26 kJ/mol, or 39%, in a few tests in MP2).", "thermal_terms": "Ideal gases at 1 bar, of rigid rotors with unscaled harmonic vibrations, each in one conformer. The entropy of modes under about 100 cm⁻¹ is damped by Grimme's formula. All the methods share these terms.", "rates": "Transition-state theory from the free reactants over each saddle, with Eckart's tunnelling. That is in series with their meeting, as hard spheres 5 Å across, and with the products' parting, by detailed balance with such a meeting (or for a single product, with its falling apart at kT/h). They're forward rates, in the limit of high pressure, with any complex in a steady state. An error of 10 kJ/mol changes one eightfold at 300 °C. The shared entropies' error can be tenfold too, and isn't in the spread."}, "known_errors": ["Against measurements on small molecules, ωB97M-V missed three of our five marks. Its reaction enthalpies are off by 7 kJ/mol on average (8%) in 27 cases with no transition metal, which passed, and by 20 (24%) in 14 with one, which missed. Its 16 rates of abstraction are off threefold on average, which passed. Its 12 other rates are off twentyfold, and their changes between like cases by 106%, which missed. The worst are its only two of transition metals: Ti(NMe2)4 with NH3 is ten million times too slow, for no known reason, and Fe(CO)4 with H2, which changes spin, 20,000 times too fast. Its 20 activation energies are off by 7 kJ/mol (42%), which missed. In that order CCSD(T), which lacks that Ti case, is off by 6%, 16%, elevenfold, eightfold and 21%. Four more cases have no calculated rate. Nearly all the rates are of silanes and germanes, and none is of Mo, W, Ru, Rh or Ir, nor of an exchange between centres, a silylation, an addition to an oxo or a transfer of O.", "In 47 random cases with a rate, most of them small, a separate search from other random starts gave one over ten times higher in 1 (2%), by 300,000 times, and over ten times lower in 2.", "DFT refines only the potential's lowest saddle for a stage, unless that fails. "], "molecules": {"TaF5": {"spin": "singlet", "reacting_bonds": ["Ta–F 1.85 Å, order 1.07"], "charges_e": ["Ta +1.04"], "dipole_D": 0.01, "symmetry_number": 6}, "HBr": {"spin": "singlet", "reacting_bonds": ["H–Br 1.42 Å, order 0.99"], "dipole_D": 0.95, "symmetry_number": 1}, "TaBrF4": {"spin": "singlet", "reacting_bonds": ["Ta–Br 2.41 Å, order 1.18"], "charges_e": ["Ta +0.90"], "dipole_D": 0.88, "symmetry_number": 2}, "HF": {"spin": "singlet", "reacting_bonds": ["H–F 0.93 Å, order 0.97"], "dipole_D": 1.9, "symmetry_number": 1}}, "reaction_enthalpy_at_298_K_kJ_mol": {"ωB97M-V": 38.1, "PW6B95-D3(BJ)": 31.1, "PBE0-D3(BJ)": 29.1, "r²SCAN-D4": 37.3, "CCSD(T)": 33.4, "range": "9.0 kJ/mol, 27% of their mean size", "signs": "agree"}, "of_which_zero_point_kJ_mol": 4.8, "reaction_entropy_at_298_K_J_mol_K": 4.8, "ωB97M-V_reaction_free_energy_at_1_bar_kJ_mol": {"100 °C": 36.4, "200 °C": 36.1, "300 °C": 35.7, "400 °C": 35.4}, "paths": [{"whole_spin": "singlet", "tries": 192, "path": "The lowest found. A lower one may exist.", "stages": [{"saddle_between": "the reactants' complex and the products' complex, by descents in DFT", "imaginary_mode_cm-1": "674i", "enthalpy_over_the_free_reactants_at_298_K_kJ_mol": {"ωB97M-V": 20.0, "PW6B95-D3(BJ)": 22.1, "PBE0-D3(BJ)": 15.5, "r²SCAN-D4": 9.3, "CCSD(T)": 19.6, "range": "12.8 kJ/mol, 74% of their mean size", "signs": "agree"}, "of_which_zero_point_kJ_mol": 0.2, "entropy_at_298_K_J_mol_K": -140.9, "parting": ["Ta–F 2.06 Å, order 0.58", "H–Br 1.64 Å, order 0.57"], "forming": ["Ta–Br 2.72 Å, order 0.54", "H–F 1.24 Å, order 0.35"], "charge_on_the_first_reactants_atoms_e": -0.08, "structure_Å": "Ta 0.00 0.00 0.00; F -0.67 1.91 -0.40; F 1.13 -0.16 -1.45; F 0.20 -1.62 0.86; F -1.51 -0.55 -0.96; F 1.28 0.86 1.06; Br -1.79 0.86 1.87; H -1.37 1.83 0.61"}], "lowest_complexes_found": [{"what": "the products' complex", "enthalpy_over_the_free_reactants_at_298_K_kJ_mol": {"ωB97M-V": 0.4, "PW6B95-D3(BJ)": 0.1, "PBE0-D3(BJ)": -0.7, "r²SCAN-D4": -0.6, "range": "1.1 kJ/mol, of values near zero", "signs": "too near zero to tell"}, "entropy_at_298_K_J_mol_K": -124.4, "parting": ["Ta–F 2.34 Å, order 0.26", "H–Br 2.43 Å, order 0.06"], "forming": ["Ta–Br 2.52 Å, order 0.93", "H–F 0.95 Å, order 0.88"], "charge_on_the_first_reactants_atoms_e": -0.05}]}], "rates": {"°C": [100, 200, 300, 400], "log10_rate_constant_cm3_per_molecule_and_s": {"ωB97M-V": [-16.6, -15.8, -15.3, -14.9], "PW6B95-D3(BJ)": [-16.9, -16.1, -15.5, -15.1], "PBE0-D3(BJ)": [-16.0, -15.3, -14.9, -14.5], "r²SCAN-D4": [-15.2, -14.7, -14.3, -14.1], "CCSD(T)": [-16.5, -15.8, -15.3, -14.9], "range": [1.7, 1.4, 1.2, 1.0]}, "ωB97M-V_log10_chance_per_collision": [-7.0, -6.3, -5.8, -5.5], "ωB97M-V_limited_at_300_°C_by": "a saddle", "ωB97M-V_tunnelling_factor_at_the_highest_saddle": [1.0, 1.0, 1.0, 1.0]}, "run_times": ["search over shapes, conformers and spins, with the learned potential OrbMol-v2, 4 runs (2 to 6 atoms): 12 to 23 s each on 4 vCPUs (AMD EPYC, Intel Xeon).", "ωB97X-D3(BJ) relaxations and vibrations, and single points in four functionals, in PySCF, 2 runs (6 atoms): 149 to 641 s each on 8 vCPUs (AMD EPYC, Intel Xeon).", "ωB97X-D3(BJ) relaxations and vibrations, and single points in four functionals, in PySCF, 2 runs (2 atoms): 10 s each on 4 vCPUs (AMD EPYC).", "search for a reaction's path, with the learned potential OrbMol-v2, 2 runs (8 atoms): 190 to 333 s each on 16 vCPUs (AMD EPYC).", "ωB97X-D3(BJ) saddle search and vibrations, and single points in four functionals, in PySCF (8 atoms): 1,522 s on 8 vCPUs (AMD EPYC).", "ωB97X-D3(BJ) relaxation of a complex, its vibrations, and single points in four functionals, in PySCF (8 atoms): 569 s on 8 vCPUs (AMD EPYC).", "CCSD(T) in a triple-zeta basis, and MP2 in that and a quadruple-zeta one, in PySCF, 2 runs (6 to 8 atoms): 525 to 1,706 s each on 16 vCPUs (AMD EPYC).", "CCSD(T) in a triple-zeta basis, and MP2 in that and a quadruple-zeta one, in PySCF (6 atoms): 641 s on 8 vCPUs (AMD EPYC).", "CCSD(T) in a triple-zeta basis, and MP2 in that and a quadruple-zeta one, in PySCF, 2 runs (2 atoms): 4 to 6 s each on 4 vCPUs (AMD EPYC)."]}